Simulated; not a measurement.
{"formula": "Fr2AgAsBr6", "space_group": "Fm-3m", "property": "band gap", "method": {"name": "HSE06, without phonons or spin–orbit coupling, but for the values that name the coupling", "program": "dft", "known_error": "In our tests on 80 compounds of Cu or Ag, HSE06 missed the measured gap by 0.35 eV on average, and was usually too narrow."}, "notes": ["HSE06's band edges were sought on its k-mesh, at points where the ground state's bands lie at or near their edges, and where its own levels pointed to a narrower gap. So a place that symmetry doesn't fix is usually taken from those bands, and is only rough.", "The change that spin–orbit coupling makes to the gap is from HSE06 made self-consistent with it.", "Coordinates of k are in the reciprocal axes of the conventional cell.", "The remaining notes are on the crystal's structure and ground state.", "Nearly all the compounds of Fr from which the hull is built are copies of like elements' compounds, so a missing competing phase is likelier than usual."], "values": {"band_gap_eV": 1.42, "gap_type": "indirect", "valence_top_at": "X", "conduction_bottom_at": "L", "least_direct_gap_eV": 2.62, "least_direct_gap_at": "near k = (0.71, 0.49, 0.3)", "band_gap_with_spin_orbit_eV": 1.4, "least_direct_gap_with_spin_orbit_eV": 2.58}, "structure": {"cell": {"a": 10.913}, "sites": [["Fr", "8c", 0.25, 0.25, 0.25], ["Ag", "4a", 0, 0, 0], ["As", "4b", 0.5, 0.5, 0.5], ["Br", "24e", 0.2562, 0, 0]], "relaxed_in": "r²SCAN+rVV10", "starting_structure": "a guess, made by putting other elements into another crystal's structure, with its cell estimated from like compounds, by learned potentials and a fit to DFT's volumes"}, "ground_state": {"method": "r²SCAN+rVV10", "program": "dft", "energy_above_hull_meV_per_atom": 0, "band_gap_eV": 0.94, "band_gap_with_spin_orbit_eV": 0.92, "magnetic_order": "none"}, "run_times": {"this_property": ["HSE06 single point with band energies (10 atoms, 4×4×4 k-mesh, bands at 1 k-point): 20 s on 32 vCPUs (Intel Xeon).", "HSE06 single point with band energies (10 atoms, 16 k-points, bands at 2 k-points): 24 s on 16 vCPUs (Intel Xeon).", "HSE06+SOC single point with band energies (10 atoms, 16 k-points, bands at 2 k-points): 7.7 min on 32 vCPUs (Intel Xeon).", "Together these used 4.4 vCPU-hours."]}}